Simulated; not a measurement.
{"series": "Selective deposition: MoF₆ [molybdenum hexafluoride] on a layer of each inhibitor on amorphous Al₂O₃ with 7.2 OH per nm²", "what_changes": "the inhibitor", "about": "These values are gathered from the members' own records, and the series may have further members that aren't given here. A pair of members is compared in the methods that have both. The methods disagree on it if two put it in opposite orders, each by more than any stated margin, and it's otherwise too close to tell if one is within that margin. Signs are counted likewise. A percentage is null where the mean size is within the margin. Agreement between methods doesn't show that they're right.", "quantities": [{"quantity": "the whole precursor's adsorption energy on the full layer, in eV", "methods_and_checks": ["Plane-wave PAW DFT on slabs in the DFT code. Learned potentials proposed the structures, r²SCAN+rVV10 converged them, and any other method is a single point on those. Energies have no zero-point terms. Each member has the fastest of its searched reactions, by transition-state theory at 250 °C and 10 Pa, so the sort can change along the series. A product can fall back until its by-product leaves, or until a further step uses it up, which is assumed to take a second. An H atom that splits off an arriving molecule on a metal is assumed not to return. The layer is one packing in a small periodic cell, on an ideal slab, and a missing molecule repeats in every cell. A real layer has a range of gaps, and boundaries and dirt, and can spread aside to make room. A co-reactant can also change it, as by hydrolysing a silane's remaining ligands. So these numbers don't say whether a real film grows. No barrier in a layer has been checked against a measurement. Forty cases on layers were searched again, from another seed and with twice the effort. In r²SCAN+rVV10, 76 bound states moved by 0.06 eV on average (5% of the binding), and three were lower by 0.2 to 0.9 eV. 126 reactions' tops moved by 0.15 eV (13% of their mean distance from the gas's level): 12 were lower by 0.2 to 1.3 eV, and 14 higher by 0.2 to 1.0. So the fastest rate at 250 °C moved over a hundredfold on 17 of 75 faces. Both searches share their potentials and their rules for sites, and can miss the same path. These are calculated steps on ideal slabs, and no forecast of whether or where a film grows, even where the methods agree. A rule that we built on such steps called 22 of 50 published cases of selective deposition rightly (44%), where always saying “no selectivity” gets 25."], "members": [{"member": "AcOH [acetic acid]", "r²SCAN+rVV10": -0.69, "rev-vdW-DF2": -0.25, "optB88-vdW": -0.55, "HSE06-D3(BJ)": -0.38}, {"member": "BuPO₃H₂ [butylphosphonic acid]", "r²SCAN+rVV10": -0.39, "rev-vdW-DF2": -0.3, "optB88-vdW": -0.49, "HSE06-D3(BJ)": -0.37}, {"member": "EtOH [ethanol]", "r²SCAN+rVV10": -0.75, "rev-vdW-DF2": -0.33, "optB88-vdW": -0.62, "HSE06-D3(BJ)": -0.45}, {"member": "SiMe₂(NMe₂)₂ [bis(dimethylamino)dimethylsilane]", "note": "No sound bound state of the whole precursor was found."}, {"member": "SiMe₃(NMe₂) [(dimethylamino)trimethylsilane]", "r²SCAN+rVV10": -0.54, "rev-vdW-DF2": -0.35, "optB88-vdW": -0.63, "HSE06-D3(BJ)": -0.5}, {"member": "aniline", "note": "It's held by a transfer of charge, with no bond, and so this depends on its coverage.", "r²SCAN+rVV10": -0.6, "rev-vdW-DF2": -0.53, "optB88-vdW": -0.72, "HSE06-D3(BJ)": -0.5}], "agreement": {"margin": 0.1, "all methods": {"on_each_member's_sign": {"agree": 5, "disagree": 0}, "on_each_pair's_order": {"agree": 1, "disagree": 2, "too_close_to_tell": 7}}, "rev-vdW-DF2 against r²SCAN+rVV10": {"on_each_member's_sign": {"agree": 5, "disagree": 0}, "on_each_pair's_order": {"agree": 1, "disagree": 1, "too_close_to_tell": 8}, "mean_difference": 0.242, "mean_absolute_difference_as_percent_of_the_mean_size": 40.7, "mean_absolute_difference_in_changes_between_members_as_percent_of_their_mean_size": 123.0}, "optB88-vdW against r²SCAN+rVV10": {"on_each_member's_sign": {"agree": 5, "disagree": 0}, "on_each_pair's_order": {"agree": 3, "disagree": 0, "too_close_to_tell": 7}, "mean_difference": -0.008, "mean_absolute_difference_as_percent_of_the_mean_size": 19.5, "mean_absolute_difference_in_changes_between_members_as_percent_of_their_mean_size": 86.2}, "HSE06-D3(BJ) against r²SCAN+rVV10": {"on_each_member's_sign": {"agree": 5, "disagree": 0}, "on_each_pair's_order": {"agree": 2, "disagree": 1, "too_close_to_tell": 7}, "mean_difference": 0.154, "mean_absolute_difference_as_percent_of_the_mean_size": 25.9, "mean_absolute_difference_in_changes_between_members_as_percent_of_their_mean_size": 96.6}}}, {"quantity": "the energy of the fastest reaction's top on the full layer, from the reactants, in eV"}, {"quantity": "the whole precursor's adsorption energy on the layer with one molecule missing, in eV", "methods_and_checks": ["Plane-wave PAW DFT on slabs in the DFT code. Learned potentials proposed the structures, r²SCAN+rVV10 converged them, and any other method is a single point on those. Energies have no zero-point terms. Each member has the fastest of its searched reactions, by transition-state theory at 250 °C and 10 Pa, so the sort can change along the series. A product can fall back until its by-product leaves, or until a further step uses it up, which is assumed to take a second. An H atom that splits off an arriving molecule on a metal is assumed not to return. The layer is one packing in a small periodic cell, on an ideal slab, and a missing molecule repeats in every cell. A real layer has a range of gaps, and boundaries and dirt, and can spread aside to make room. A co-reactant can also change it, as by hydrolysing a silane's remaining ligands. So these numbers don't say whether a real film grows. No barrier in a layer has been checked against a measurement. Forty cases on layers were searched again, from another seed and with twice the effort. In r²SCAN+rVV10, 76 bound states moved by 0.06 eV on average (5% of the binding), and three were lower by 0.2 to 0.9 eV. 126 reactions' tops moved by 0.15 eV (13% of their mean distance from the gas's level): 12 were lower by 0.2 to 1.3 eV, and 14 higher by 0.2 to 1.0. So the fastest rate at 250 °C moved over a hundredfold on 17 of 75 faces. Both searches share their potentials and their rules for sites, and can miss the same path. These are calculated steps on ideal slabs, and no forecast of whether or where a film grows, even where the methods agree. A rule that we built on such steps called 22 of 50 published cases of selective deposition rightly (44%), where always saying “no selectivity” gets 25."], "members": [{"member": "AcOH [acetic acid]", "r²SCAN+rVV10": -0.57, "rev-vdW-DF2": -0.36, "optB88-vdW": -0.65, "HSE06-D3(BJ)": -0.54}, {"member": "BuPO₃H₂ [butylphosphonic acid]", "r²SCAN+rVV10": -0.97, "rev-vdW-DF2": -0.64, "optB88-vdW": -0.89, "HSE06-D3(BJ)": -0.9}, {"member": "EtOH [ethanol]", "r²SCAN+rVV10": -0.86, "rev-vdW-DF2": -0.71, "optB88-vdW": -0.97, "HSE06-D3(BJ)": -0.6}, {"member": "SiMe₂(NMe₂)₂ [bis(dimethylamino)dimethylsilane]", "r²SCAN+rVV10": -1.27, "rev-vdW-DF2": -0.85, "optB88-vdW": -1.1, "HSE06-D3(BJ)": -1.08}, {"member": "SiMe₃(NMe₂) [(dimethylamino)trimethylsilane]", "r²SCAN+rVV10": -1.03, "rev-vdW-DF2": -0.71, "optB88-vdW": -0.96, "HSE06-D3(BJ)": -0.92}, {"member": "aniline", "r²SCAN+rVV10": -1.32, "rev-vdW-DF2": -0.83, "optB88-vdW": -1.2, "HSE06-D3(BJ)": -1.38}], "agreement": {"margin": 0.1, "all methods": {"on_each_member's_sign": {"agree": 6, "disagree": 0}, "on_each_pair's_order": {"agree": 10, "disagree": 0, "too_close_to_tell": 5}}, "rev-vdW-DF2 against r²SCAN+rVV10": {"on_each_member's_sign": {"agree": 6, "disagree": 0}, "on_each_pair's_order": {"agree": 11, "disagree": 0, "too_close_to_tell": 4}, "mean_difference": 0.32, "mean_absolute_difference_as_percent_of_the_mean_size": 31.9, "mean_absolute_difference_in_changes_between_members_as_percent_of_their_mean_size": 46.4}, "optB88-vdW against r²SCAN+rVV10": {"on_each_member's_sign": {"agree": 6, "disagree": 0}, "on_each_pair's_order": {"agree": 11, "disagree": 0, "too_close_to_tell": 4}, "mean_difference": 0.0417, "mean_absolute_difference_as_percent_of_the_mean_size": 10.5, "mean_absolute_difference_in_changes_between_members_as_percent_of_their_mean_size": 39.9}, "HSE06-D3(BJ) against r²SCAN+rVV10": {"on_each_member's_sign": {"agree": 6, "disagree": 0}, "on_each_pair's_order": {"agree": 12, "disagree": 0, "too_close_to_tell": 3}, "mean_difference": 0.1, "mean_absolute_difference_as_percent_of_the_mean_size": 12.0, "mean_absolute_difference_in_changes_between_members_as_percent_of_their_mean_size": 42.1}}}, {"quantity": "the energy of the fastest reaction's top on the layer with one molecule missing, from the reactants, in eV"}]}